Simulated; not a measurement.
{"material": "P6₃/mmc Ti₃AlC₂(0001) on Pmc2₁ ScAlN₂(010) [wurtzite (10-10)]", "family": "metals on semiconductors and insulators", "design": {"substrate": "ScAlN2", "film": "Ti3AlC2", "fit": 1}, "method": "One abrupt interface between two stoichiometric slabs in vacuum, at 0 K, with the film strained to the substrate. Indices are on the axes of each space group's standard setting. Each crystal was relaxed beforehand in r²SCAN+rVV10 in VASP. The learned potential PET-MAD ranked its faces and endings, and with D3 chose the arrangement, and but for magnetic metals and some other magnets set the film's thinning and inner displacements and each slab's far face, which DFT holds as they are. r²SCAN+rVV10 in our DFT code (PAW, 480 eV, dipole correction) relaxed up to 6 Å on each side of the interface, and the same atoms of each slab alone, for up to three pairs of endings. The values are those of the pair with the highest work of separation less the cost of its two cuts, which is the potential's less what the bare slabs gain in DFT. Band edges are those of the unstrained bulk crystals in HSE06, plus any spin–orbit shift from r²SCAN in VASP, lined up by the atoms' potentials in each slab's middle, and followed to the interface along any field there.", "check_against_measurements": {"summary": "The barriers were compared with published measurements on 249 pairs, whatever face was measured and with a pair's two barriers related by its measured gap, and were 0.45 eV off for electrons and 0.53 for holes (root mean square), with the largest misses on wide gaps. Their differences between two substrates under one metal beat predicting none, though for electrons only narrowly without the gaps of over 5 eV, but those between two metals on one substrate didn't: they were 0.44 eV off against 0.38, though 70% of those measured at 0.2 eV or more had the right sign. The works were compared with those of 62 pairs, mostly from liquid drops on ceramics or glass and then raised by 28% (the median by which the solid metals' calculated surface energies exceed their liquids' measured surface tensions), and were 0.76 J/m² too high on average, most of all on nitrides, SiC and diamond, and their differences were worse than predicting none (1.04 against 0.54 J/m²). The dipole is unchecked. Where two metals' barriers were calculated to differ by 0.65 eV or more, the measured difference was typically a third of that, so a ranking of metals is the calculation's, and may not hold in real contacts. The 25 electron barriers that were calculated at 0.6 eV or less, with 1.5 eV or more for holes, were 0.5 eV too low on average. About a fifth of the library was added after this comparison: most of its magnets, ordered alloys and semimetals, every crystal of over 24 atoms, and those with Pr, Nd or a noble gas. Eleven electron barriers with those metals, seven of them Cr's, were then 0.77 eV off, or 0.43 without Cr on BN, which was 2.2 eV too low. Three more were stopped unfinished.", "properties": {"electron barrier": {"bar": "missed, with an error in a change of substrate of 0.63 eV, against a bar of 0.40 and 1.31 for predicting no change", "least_change_taken_as_resolved": "0.65 eV"}, "hole barrier": {"bar": "missed, with an error in a change of substrate of 0.80 eV, against a bar of 0.40 and 1.71 for predicting no change", "least_change_taken_as_resolved": "0.8 eV"}}, "failed": {"a barrier's change between two metals on one substrate": "an error of 0.44 eV, against a bar of 0.40 and 0.38 for predicting no change", "work of separation": "an error in a change of 1.04 J/m², against a bar of 0.45 and 0.54 for predicting no change"}}, "known_limit": "Against measurements of liquid metals on crystals with a gap, this method's works of separation did worse than predicting no change. They are those of ideal, clean faces, and can be many times the measured ones, above all on diamond, SiC and nitrides.", "warnings": ["Under this face, ScAlN₂'s ordered cell has planes with unlike shares of Sc and Al, where a random alloy's are alike. So its bare levels and the values belong to this ordering and ending, and needn't be the alloy's.", "ScAlN₂ is a small ordered cell, which stands for a crystal whose mixed atoms are usually disordered. Its gap and band edges may differ from a random one's by a few tenths of an eV.", "Nothing tests how far the two crystals would react in time, or whether this interface could be grown. Other faces, endings or oxygen contents can give very different values."], "substrate": {"formula": "ScAlN2", "space_group": "Pmc2_1", "lattice_lengths_A": [3.322, 5.916, 4.934], "face": "(010)", "cells_in_the_ending": 1, "outer_planes_before_relaxing": "ScN, AlN at 1.0 Å, AlN at 2.8 Å", "on_the_relaxed_bare_face": "each element's outermost atom lies at a depth of 0.0 Å for Sc, 0.0 Å for N and 0.9 Å for Al", "hse06_gap_eV": 4.21, "r2scan_rvv10_gap_without_spin_orbit_coupling_eV": 3.37, "spin_orbit_coupling_included": false, "bare_ionisation_energy_eV": 4.51, "bare_electron_affinity_eV": 0.3}, "film": {"formula": "Ti3AlC2", "space_group": "P6_3/mmc", "lattice_lengths_A": [3.067, 3.067, 18.604], "face": "(0001)", "cells_in_the_ending": 1, "outer_planes_before_relaxing": "Ti, C at 1.1 Å, Ti at 2.4 Å", "on_the_relaxed_bare_face": "each element's outermost atom lies at a depth of 0.0 Å for Ti, 1.0 Å for C and 7.0 Å for Al", "note": "The lattice lengths are the unstrained crystal's, and the bare levels the strained film's.", "bare_work_function_eV": 4.8}, "fit": "10 cells of Ti₃AlC₂(0001) on 5 of ScAlN₂(010), with [14-50] along [201], in 81.9 Å² and 280 atoms; the film is strained by +2.7% and −2.0% in the plane and +0.0% along its normal", "values": {"electron_barrier_eV": 1.4, "hole_barrier_eV": 2.81, "work_of_separation_J_per_m2": 2.32, "shortest_distance_across_A": 2.15, "interface_dipole_eV": 3.09}, "standard_errors": {}, "definitions": {"electron_barrier_eV": "The substrate's conduction edge less the Fermi level.", "hole_barrier_eV": "The Fermi level less the substrate's valence edge.", "work_of_separation_J_per_m2": "The energy to part the interface into two relaxed slabs, with the film still strained.", "shortest_distance_across_A": "The shortest distance between an atom of the substrate and one of the film.", "interface_dipole_eV": "How far joining raises the film's levels against the substrate's, from where a common vacuum level puts them."}, "search": ["the learned potential PET-MAD, with D3's dispersion, relaxed 32 placings of 2 pairs of endings, and has a work of separation of 2.80 J/m² for this one", "ScAlN₂ ends, before relaxing and in one cell of its face, in ScN, AlN at 1.0 Å, AlN at 2.8 Å", "Ti₃AlC₂ ends, before relaxing and in one cell of its face, in Ti, C at 1.1 Å, Ti at 2.4 Å", "ScAlN₂'s indices are on its ordered cell's axes, and its (010) is the (10-10) face of its parent wurtzite"], "other_endings": ["in the same DFT with Ti₃AlC₂ ending in Al, Ti at 2.3 Å, which ranks 0.22 J/m² behind: electron barrier 1.61 eV, hole barrier 2.60 eV, dipole +2.48 eV and work of separation 2.11 J/m², with a bare work function of 4.39 eV for Ti₃AlC₂ and Al–N nearest across (its joined cell's furthest atom, of Al, moved 1.53 Å; less sure, for a rearranged joined cell)"], "bonding": "shortest distance across 2.15 Å (Ti–N, the film's atom first); contacts within 1.17 times their covalent radii and 0.7 Å of both atoms' shortest: Ti–N 7.3 per nm² at 2.15–2.63 Å, Ti–Sc 11.0 per nm² at 2.67–3.38 Å, Ti–Al 2.4 per nm² at 3.04–3.17 Å", "structure": {"cell_A": [[-6.643, 4.934, 0.0], [-3.322, -9.868, 0.0], [0.0, 0.0, 53.76]], "symbols": "Sc N Al N N Al N Sc Sc N Al N N Al N Sc Sc N Al N N Al N Sc Sc N Al N N Al N Sc Sc N Al N N Al N Sc Sc N Al N N Al N Sc Sc N Al N N Al N Sc Sc N Al N N Al N Sc Sc N Al N N Al N Sc Sc N Al N N Al N Sc Sc N Al N N Al N Sc Sc N Al N N Al N Sc Sc N Al N N Al N Sc Sc N Al N N Al N Sc Sc N Al N N Al N Sc Sc N Al N N Al N Sc Sc N Al N N Al N Sc Sc N Al N N Al N Sc Sc N Al N N Al N Sc Sc N Al N N Al N Sc Al Ti C Ti C Ti Al Ti C Ti C Ti Al Ti C Ti C Ti Al Ti C Ti C Ti Al Ti C Ti C Ti Al Ti C Ti C Ti Al Ti C Ti C Ti Al Ti C Ti C Ti Al Ti C Ti C Ti Al Ti C Ti C Ti Al Ti C Ti C Ti Al Ti C Ti C Ti Al Ti C Ti C Ti Al Ti C Ti C Ti Al Ti C Ti C Ti Al Ti C Ti C Ti Al Ti C Ti C Ti Al Ti C Ti C Ti Al Ti C Ti C Ti Al Ti C Ti C Ti", "substrate_atoms": 160, "positions_from_the_learned_potential_A": [[-6.65, -4.96, 6.91], [-6.65, -2.07, 6.94], [-4.99, -2.5, 7.78], [-4.99, -4.42, 7.92], [-4.99, -1.96, 9.59], [-4.99, -0.09, 9.71], [-6.65, -4.63, 10.62], [-6.65, -2.46, 10.66], [-6.64, -4.93, 12.73], [-6.64, -2.16, 12.78], [-4.98, -2.56, 13.71], [-4.98, -4.44, 13.83], [-4.98, -1.97, 15.48], [-4.98, -0.09, 15.6], [-6.64, -4.63, 16.52], [-6.64, -2.46, 16.57], [-6.64, -4.93, 18.65], [-6.64, -2.16, 18.7], [-4.98, -2.56, 19.62], [-4.98, -4.44, 19.74], [-4.98, -1.97, 21.39], [-4.98, -0.09, 21.51], [-6.64, -4.63, 22.44], [-6.64, -2.46, 22.49], [-6.65, -4.91, 24.56], [-6.66, -2.17, 24.59], [-4.99, -2.57, 25.44], [-4.99, -4.43, 25.7], [-5.05, -1.96, 27.16], [-5.0, -0.12, 27.39], [-6.61, -4.49, 28.72], [-6.73, -2.26, 28.23], [-6.65, -0.03, 6.91], [-6.65, 2.86, 6.94], [-4.99, 2.43, 7.78], [-4.99, 0.51, 7.92], [-4.99, 2.97, 9.59], [-8.31, -5.02, 9.71], [-6.65, 0.31, 10.62], [-6.65, 2.47, 10.66], [-6.64, 0.0, 12.73], [-6.64, 2.77, 12.78], [-4.98, 2.38, 13.71], [-4.98, 0.5, 13.83], [-4.98, 2.96, 15.48], [-8.3, -5.03, 15.6], [-6.64, 0.31, 16.52], [-6.64, 2.47, 16.57], [-6.64, 0.0, 18.65], [-6.64, 2.77, 18.7], [-4.98, 2.38, 19.62], [-4.98, 0.5, 19.74], [-4.98, 2.96, 21.39], [-8.3, -5.03, 21.51], [-6.64, 0.31, 22.44], [-6.64, 2.47, 22.49], [-6.64, -0.01, 24.54], [-6.62, 2.81, 24.6], [-4.96, 2.4, 25.46], [-4.97, 0.53, 25.65], [-4.88, 2.97, 27.23], [-8.21, -5.07, 27.51], [-6.66, 0.21, 28.36], [-6.55, 2.36, 28.18], [-3.33, -4.96, 6.91], [-3.33, -2.07, 6.94], [-1.67, -2.5, 7.78], [-1.67, -4.42, 7.92], [-1.67, -1.96, 9.59], [-1.67, -0.09, 9.71], [-3.33, -4.63, 10.62], [-3.33, -2.46, 10.66], [-3.32, -4.93, 12.73], [-3.32, -2.16, 12.78], [-1.66, -2.56, 13.71], [-1.66, -4.44, 13.83], [-1.66, -1.97, 15.48], [-1.66, -0.09, 15.6], [-3.32, -4.63, 16.52], [-3.32, -2.46, 16.57], [-3.32, -4.93, 18.65], [-3.32, -2.16, 18.7], [-1.66, -2.56, 19.62], [-1.66, -4.44, 19.74], [-1.66, -1.97, 21.39], [-1.66, -0.09, 21.51], [-3.32, -4.63, 22.44], [-3.32, -2.46, 22.49], [-3.34, -4.94, 24.54], [-3.32, -2.14, 24.6], [-1.64, -2.57, 25.43], [-1.67, -4.44, 25.63], [-1.6, -2.03, 27.2], [-1.59, -0.22, 27.48], [-3.34, -4.51, 28.51], [-3.35, -2.37, 28.15], [-3.33, -0.03, 6.91], [-6.65, -7.01, 6.94], [-4.99, -7.44, 7.78], [-1.67, 0.51, 7.92], [-4.99, -6.9, 9.59], [-4.99, -5.02, 9.71], [-3.33, 0.31, 10.62], [-6.65, -7.4, 10.66], [-3.32, 0.0, 12.73], [-6.64, -7.09, 12.78], [-4.98, -7.49, 13.71], [-1.66, 0.5, 13.83], [-4.98, -6.9, 15.48], [-4.98, -5.03, 15.6], [-3.32, 0.31, 16.52], [-6.64, -7.4, 16.57], [-3.32, 0.0, 18.65], [-6.64, -7.09, 18.7], [-4.98, -7.49, 19.62], [-1.66, 0.5, 19.74], [-4.98, -6.9, 21.39], [-4.98, -5.03, 21.51], [-3.32, 0.31, 22.44], [-6.64, -7.4, 22.49], [-3.29, 0.02, 24.56], [-6.62, -7.08, 24.59], [-4.98, -7.44, 25.5], [-1.64, 0.55, 25.77], [-4.99, -6.79, 27.26], [-4.99, -4.93, 27.52], [-3.31, 0.06, 28.44], [-3.24, 2.22, 28.18], [-6.65, 4.9, 6.91], [-3.33, -7.01, 6.94], [-8.31, -2.5, 7.78], [-8.31, -4.42, 7.92], [-8.31, -1.96, 9.59], [-8.31, -0.09, 9.71], [-3.33, -9.56, 10.62], [-3.33, -7.4, 10.66], [-3.32, -9.86, 12.73], [-3.32, -7.09, 12.78], [-8.3, -2.56, 13.71], [-8.3, -4.44, 13.83], [-8.3, -1.97, 15.48], [-8.3, -0.09, 15.6], [-3.32, -9.56, 16.52], [-3.32, -7.4, 16.57], [-3.32, -9.86, 18.65], [-3.32, -7.09, 18.7], [-8.3, -2.56, 19.62], [-8.3, -4.44, 19.74], [-8.3, -1.97, 21.39], [-8.3, -0.09, 21.51], [-3.32, -9.56, 22.44], [-3.32, -7.4, 22.49], [-9.95, -4.89, 24.58], [-3.33, -7.11, 24.6], [-8.31, -2.54, 25.48], [-8.29, -4.41, 25.76], [-8.39, -1.88, 27.21], [-1.74, -4.96, 27.44], [-3.29, -9.74, 28.54], [-3.35, -7.6, 28.14], [-1.35, -3.45, 46.85], [-0.77, -1.77, 44.61], [-2.54, -2.1, 43.53], [-1.32, -3.41, 42.25], [-0.77, -1.77, 40.96], [-2.54, -2.09, 39.88], [-1.32, -3.39, 37.6], [-2.54, -2.09, 35.32], [-0.77, -1.77, 34.26], [-1.33, -3.41, 32.96], [-2.56, -2.1, 31.67], [-0.78, -1.75, 30.72], [-4.34, -2.46, 46.85], [-3.76, -0.79, 44.61], [-5.53, -1.11, 43.53], [-4.31, -2.43, 42.25], [-3.76, -0.78, 40.96], [-5.53, -1.1, 39.88], [-4.31, -2.41, 37.6], [-5.53, -1.1, 35.32], [-3.76, -0.78, 34.25], [-4.3, -2.43, 32.94], [-5.51, -1.11, 31.61], [-3.72, -0.75, 30.56], [-2.01, -0.49, 46.85], [-4.76, -8.68, 44.61], [-3.21, 0.86, 43.53], [-1.99, -0.45, 42.25], [-4.76, -8.67, 40.96], [-3.21, 0.87, 39.88], [-1.98, -0.43, 37.6], [-3.2, 0.87, 35.32], [-4.76, -8.67, 34.26], [-2.0, -0.44, 32.97], [-3.2, 0.86, 31.69], [-4.73, -8.69, 30.6], [-3.01, -8.39, 46.85], [-2.44, -6.71, 44.61], [-4.2, -7.03, 43.53], [-2.99, -8.35, 42.25], [-2.43, -6.7, 40.96], [-4.2, -7.02, 39.88], [-2.98, -8.33, 37.6], [-4.2, -7.02, 35.32], [-2.43, -6.7, 34.25], [-2.98, -8.35, 32.97], [-4.23, -7.03, 31.67], [-2.42, -6.72, 30.73], [-7.33, -1.48, 46.85], [-6.75, 0.2, 44.61], [-1.88, -5.06, 43.53], [-7.3, -1.44, 42.25], [-6.75, 0.21, 40.96], [-1.88, -5.05, 39.88], [-7.3, -1.42, 37.6], [-1.88, -5.05, 35.32], [-6.75, 0.2, 34.25], [-7.29, -1.44, 32.96], [-1.85, -5.04, 31.63], [-6.73, 0.18, 30.47], [-5.0, 0.5, 46.85], [-4.43, 2.17, 44.61], [-6.2, 1.85, 43.53], [-4.98, 0.53, 42.25], [-4.43, 2.18, 40.96], [-6.19, 1.86, 39.88], [-4.97, 0.55, 37.6], [-6.19, 1.86, 35.32], [-4.43, 2.18, 34.26], [-4.99, 0.52, 32.96], [-6.24, 1.83, 31.71], [-4.47, 2.18, 30.77], [-6.0, -7.4, 46.85], [-5.42, -5.72, 44.61], [-7.19, -6.04, 43.53], [-5.98, -7.36, 42.25], [-5.42, -5.71, 40.96], [-7.19, -6.03, 39.88], [-5.97, -7.34, 37.6], [-7.19, -6.03, 35.32], [-5.42, -5.71, 34.26], [-5.96, -7.35, 32.96], [-7.22, -6.01, 31.67], [-5.54, -5.74, 30.51], [-3.68, -5.43, 46.85], [-3.1, -3.75, 44.61], [-4.87, -4.07, 43.53], [-3.65, -5.39, 42.25], [-3.1, -3.74, 40.96], [-4.87, -4.06, 39.88], [-3.64, -5.37, 37.6], [-4.87, -4.06, 35.32], [-3.1, -3.74, 34.25], [-3.66, -5.39, 32.95], [-4.84, -4.14, 31.64], [-3.1, -3.81, 30.56], [-5.67, 3.46, 46.85], [-8.41, -4.73, 44.61], [-0.22, -0.12, 43.53], [-5.64, 3.49, 42.25], [-8.41, -4.73, 40.96], [-0.22, -0.11, 39.88], [-5.64, 3.51, 37.6], [-0.22, -0.11, 35.32], [-8.41, -4.72, 34.26], [-5.64, 3.52, 32.98], [-0.2, -0.09, 31.69], [-8.45, -4.7, 30.44], [-6.67, -4.44, 46.85], [-6.09, -2.76, 44.61], [-7.86, -3.08, 43.53], [-6.64, -4.4, 42.25], [-6.09, -2.75, 40.96], [-7.86, -3.07, 39.88], [-6.63, -4.38, 37.6], [-7.86, -3.07, 35.32], [-6.08, -2.75, 34.25], [-6.65, -4.41, 32.96], [-7.87, -3.11, 31.69], [-6.07, -2.86, 30.7]], "relaxed_positions_A": [[-6.65, -4.96, 6.91], [-6.65, -2.07, 6.94], [-4.99, -2.5, 7.78], [-4.99, -4.42, 7.92], [-4.99, -1.96, 9.59], [-4.99, -0.09, 9.71], [-6.65, -4.63, 10.62], [-6.65, -2.46, 10.66], [-6.64, -4.93, 12.73], [-6.64, -2.16, 12.78], [-4.98, -2.56, 13.71], [-4.98, -4.44, 13.83], [-4.98, -1.97, 15.48], [-4.98, -0.09, 15.6], [-6.64, -4.63, 16.52], [-6.64, -2.46, 16.57], [-6.64, -4.93, 18.65], [-6.64, -2.16, 18.7], [-4.98, -2.56, 19.62], [-4.98, -4.44, 19.74], [-4.98, -1.97, 21.39], [-4.98, -0.09, 21.51], [-6.64, -4.63, 22.44], [-6.64, -2.46, 22.49], [-6.64, -4.92, 24.59], [-6.66, -2.18, 24.57], [-4.99, -2.58, 25.46], [-4.99, -4.45, 25.71], [-5.02, -1.95, 27.16], [-4.99, -0.13, 27.43], [-6.62, -4.55, 28.67], [-6.71, -2.31, 28.23], [-6.65, -0.03, 6.91], [-6.65, 2.86, 6.94], [-4.99, 2.43, 7.78], [-4.99, 0.51, 7.92], [-4.99, 2.97, 9.59], [-8.31, -5.02, 9.71], [-6.65, 0.31, 10.62], [-6.65, 2.47, 10.66], [-6.64, 0.0, 12.73], [-6.64, 2.77, 12.78], [-4.98, 2.38, 13.71], [-4.98, 0.5, 13.83], [-4.98, 2.96, 15.48], [-8.3, -5.03, 15.6], [-6.64, 0.31, 16.52], [-6.64, 2.47, 16.57], [-6.64, 0.0, 18.65], [-6.64, 2.77, 18.7], [-4.98, 2.38, 19.62], [-4.98, 0.5, 19.74], [-4.98, 2.96, 21.39], [-8.3, -5.03, 21.51], [-6.64, 0.31, 22.44], [-6.64, 2.47, 22.49], [-6.64, -0.01, 24.56], [-6.63, 2.79, 24.58], [-4.96, 2.38, 25.47], [-4.97, 0.51, 25.65], [-4.9, 2.95, 27.22], [-8.23, -5.1, 27.55], [-6.64, 0.23, 28.38], [-6.6, 2.38, 28.2], [-3.33, -4.96, 6.91], [-3.33, -2.07, 6.94], [-1.67, -2.5, 7.78], [-1.67, -4.42, 7.92], [-1.67, -1.96, 9.59], [-1.67, -0.09, 9.71], [-3.33, -4.63, 10.62], [-3.33, -2.46, 10.66], [-3.32, -4.93, 12.73], [-3.32, -2.16, 12.78], [-1.66, -2.56, 13.71], [-1.66, -4.44, 13.83], [-1.66, -1.97, 15.48], [-1.66, -0.09, 15.6], [-3.32, -4.63, 16.52], [-3.32, -2.46, 16.57], [-3.32, -4.93, 18.65], [-3.32, -2.16, 18.7], [-1.66, -2.56, 19.62], [-1.66, -4.44, 19.74], [-1.66, -1.97, 21.39], [-1.66, -0.09, 21.51], [-3.32, -4.63, 22.44], [-3.32, -2.46, 22.49], [-3.34, -4.95, 24.57], [-3.32, -2.16, 24.57], [-1.65, -2.58, 25.45], [-1.67, -4.45, 25.65], [-1.63, -2.02, 27.18], [-1.63, -0.21, 27.5], [-3.33, -4.57, 28.57], [-3.35, -2.41, 28.19], [-3.33, -0.03, 6.91], [-6.65, -7.01, 6.94], [-4.99, -7.44, 7.78], [-1.67, 0.51, 7.92], [-4.99, -6.9, 9.59], [-4.99, -5.02, 9.71], [-3.33, 0.31, 10.62], [-6.65, -7.4, 10.66], [-3.32, 0.0, 12.73], [-6.64, -7.09, 12.78], [-4.98, -7.49, 13.71], [-1.66, 0.5, 13.83], [-4.98, -6.9, 15.48], [-4.98, -5.03, 15.6], [-3.32, 0.31, 16.52], [-6.64, -7.4, 16.57], [-3.32, 0.0, 18.65], [-6.64, -7.09, 18.7], [-4.98, -7.49, 19.62], [-1.66, 0.5, 19.74], [-4.98, -6.9, 21.39], [-4.98, -5.03, 21.51], [-3.32, 0.31, 22.44], [-6.64, -7.4, 22.49], [-3.3, 0.01, 24.57], [-6.63, -7.08, 24.58], [-4.98, -7.47, 25.5], [-1.65, 0.52, 25.74], [-4.98, -6.84, 27.24], [-4.98, -4.99, 27.57], [-3.33, 0.11, 28.47], [-3.25, 2.28, 28.21], [-6.65, 4.9, 6.91], [-3.33, -7.01, 6.94], [-8.31, -2.5, 7.78], [-8.31, -4.42, 7.92], [-8.31, -1.96, 9.59], [-8.31, -0.09, 9.71], [-3.33, -9.56, 10.62], [-3.33, -7.4, 10.66], [-3.32, -9.86, 12.73], [-3.32, -7.09, 12.78], [-8.3, -2.56, 13.71], [-8.3, -4.44, 13.83], [-8.3, -1.97, 15.48], [-8.3, -0.09, 15.6], [-3.32, -9.56, 16.52], [-3.32, -7.4, 16.57], [-3.32, -9.86, 18.65], [-3.32, -7.09, 18.7], [-8.3, -2.56, 19.62], [-8.3, -4.44, 19.74], [-8.3, -1.97, 21.39], [-8.3, -0.09, 21.51], [-3.32, -9.56, 22.44], [-3.32, -7.4, 22.49], [-9.95, -4.91, 24.6], [-3.32, -7.11, 24.58], [-8.31, -2.55, 25.49], [-8.29, -4.43, 25.76], [-8.37, -1.9, 27.21], [-1.73, -4.99, 27.49], [-3.32, -9.74, 28.54], [-3.34, -7.61, 28.17], [-1.35, -3.42, 46.92], [-0.77, -1.74, 44.68], [-2.54, -2.06, 43.6], [-1.33, -3.38, 42.32], [-0.77, -1.73, 41.03], [-2.54, -2.05, 39.96], [-1.32, -3.36, 37.68], [-2.54, -2.05, 35.39], [-0.77, -1.73, 34.33], [-1.33, -3.38, 33.03], [-2.54, -2.05, 31.75], [-0.76, -1.71, 30.77], [-4.34, -2.43, 46.92], [-3.76, -0.75, 44.68], [-5.53, -1.07, 43.6], [-4.31, -2.39, 42.32], [-3.76, -0.74, 41.03], [-5.53, -1.06, 39.96], [-4.31, -2.37, 37.68], [-5.53, -1.06, 35.39], [-3.76, -0.74, 34.32], [-4.3, -2.39, 33.03], [-5.51, -1.07, 31.68], [-3.71, -0.76, 30.64], [-2.02, -0.46, 46.92], [-4.76, -8.65, 44.68], [-3.21, 0.9, 43.6], [-1.99, -0.42, 42.32], [-4.76, -8.64, 41.03], [-3.21, 0.91, 39.96], [-1.98, -0.4, 37.68], [-3.21, 0.91, 35.39], [-4.76, -8.63, 34.32], [-1.99, -0.41, 33.04], [-3.2, 0.89, 31.74], [-4.74, -8.61, 30.69], [-3.01, -8.35, 46.92], [-2.44, -6.67, 44.68], [-4.2, -6.99, 43.6], [-2.99, -8.31, 42.32], [-2.43, -6.66, 41.03], [-4.2, -6.99, 39.96], [-2.98, -8.29, 37.68], [-4.2, -6.98, 35.39], [-2.43, -6.66, 34.32], [-2.98, -8.3, 33.04], [-4.22, -6.98, 31.74], [-2.41, -6.67, 30.76], [-7.33, -1.44, 46.92], [-6.75, 0.23, 44.68], [-1.88, -5.02, 43.6], [-7.3, -1.4, 42.32], [-6.75, 0.24, 41.03], [-1.88, -5.01, 39.96], [-7.3, -1.39, 37.68], [-1.88, -5.01, 35.39], [-6.75, 0.24, 34.31], [-7.29, -1.4, 33.04], [-1.86, -5.0, 31.7], [-6.74, 0.22, 30.53], [-5.0, 0.53, 46.92], [-4.43, 2.21, 44.68], [-6.2, 1.89, 43.6], [-4.98, 0.57, 42.32], [-4.43, 2.22, 41.03], [-6.2, 1.9, 39.96], [-4.97, 0.59, 37.68], [-6.19, 1.9, 35.39], [-4.43, 2.22, 34.33], [-4.99, 0.55, 33.03], [-6.22, 1.87, 31.76], [-4.46, 2.22, 30.81], [-6.0, -7.36, 46.92], [-5.43, -5.69, 44.68], [-7.19, -6.01, 43.6], [-5.98, -7.33, 42.32], [-5.42, -5.68, 41.03], [-7.19, -6.0, 39.96], [-5.97, -7.31, 37.68], [-7.19, -6.0, 35.39], [-5.42, -5.67, 34.32], [-5.97, -7.31, 33.05], [-7.22, -5.99, 31.73], [-5.51, -5.71, 30.61], [-3.68, -5.39, 46.92], [-3.1, -3.71, 44.68], [-4.87, -4.03, 43.6], [-3.65, -5.35, 42.32], [-3.1, -3.7, 41.03], [-4.87, -4.03, 39.96], [-3.65, -5.33, 37.68], [-4.87, -4.02, 35.39], [-3.1, -3.7, 34.32], [-3.66, -5.35, 33.03], [-4.86, -4.08, 31.71], [-3.11, -3.73, 30.64], [-5.67, 3.49, 46.92], [-8.41, -4.7, 44.68], [-0.22, -0.09, 43.6], [-5.64, 3.53, 42.32], [-8.41, -4.69, 41.03], [-0.22, -0.08, 39.96], [-5.64, 3.55, 37.68], [-0.22, -0.08, 35.39], [-8.41, -4.69, 34.32], [-5.64, 3.55, 33.05], [-0.2, -0.06, 31.75], [-8.46, -4.66, 30.55], [-6.67, -4.4, 46.92], [-6.09, -2.73, 44.68], [-7.86, -3.05, 43.6], [-6.64, -4.37, 42.32], [-6.09, -2.72, 41.03], [-7.86, -3.04, 39.96], [-6.64, -4.35, 37.68], [-7.86, -3.04, 35.39], [-6.08, -2.72, 34.32], [-6.65, -4.37, 33.04], [-7.87, -3.07, 31.76], [-6.09, -2.78, 30.78]], "largest_force_eV_per_A": 0.075}, "run_times": ["structure search with the learned potential PET-MAD and D3 (280 atoms): 461 s on 16 vCPUs (AMD EPYC).", "r²SCAN+rVV10 potentials and edges of a bulk crystal in our DFT code (8 atoms): 4 s on 16 vCPUs (AMD EPYC).", "HSE06 band edges of a bulk crystal in our DFT code (8 atoms): 5 s on 16 vCPUs (AMD EPYC).", "r²SCAN+rVV10 relaxation of a slab in our DFT code, 5 runs (120 to 280 atoms): 89 to 1,445 s each on 16 vCPUs (AMD EPYC, Intel Xeon).", "r²SCAN+rVV10 single point of a slab in our DFT code, 2 runs (280 atoms): 294 to 342 s each on 60 vCPUs (AMD EPYC).", "r²SCAN+rVV10 single point of a slab in our DFT code, 3 runs (120 to 160 atoms): 354 to 381 s each on 16 vCPUs (Intel Xeon)."]}